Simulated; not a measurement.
{"property": "segregation of a dopant, solute or vacancy to a planar fault", "host": "InSb", "host_structure": "zinc-blende", "fault": "intrinsic stacking fault on (1 1 1)", "guest": "Cd on a site of In, at a charge of −1", "series": ["Guests on sites of In at the intrinsic stacking fault on (1 1 1) in zinc-blende InSb"], "definition": "A segregation energy is that of the cell with the guest at a site, less that with it at the reference, 8.1 Å from the fault's middle. A negative one means that the fault binds the guest. The cell has a uniform background of opposite charge, and no free carriers. The record is for this charge alone, which needn't be the stable one. The fault is polar: in r²SCAN an electron's potential energy steps by +0.004 eV across it, as the height rises towards the cation face. So a negative guest lies 0.004 eV higher anywhere above the fault, until free carriers screen the step. Its energies are shifted to count from the crystal on the other side, with the repeated cell's own field taken out. Every method takes r²SCAN's step, so they agree more than they otherwise would. ", "method": "r²SCAN in VASP 6.6.1, with plane waves and PAW, in a fixed periodic cell of 120 sites, in which the faults lie 19 Å apart and the guest 16.1 Å from its images. The learned potential PET-MAD, which knows no charge, relaxed 20 starts, with the guest or its neighbours pushed off each site. r²SCAN relaxed every atom, from each ideal site, shaken and without symmetry. It took the PAW files Sb_GW, In and Cd, and our own optimiser moved the atoms. Any Bader charges are critic2's, on VASP's grid, and any moments are within the PAW spheres. The plane waves had a cutoff of 350 eV, with Gaussian smearing of 0.01 eV, and energies are taken to zero width. The k-mesh was 2×2×1, shifted off Γ. Each final structure was run with and without spin, unless it had closed shells and a gap of over 0.4 eV, and the lower state kept. HSE06 and PBEsol repeated the main sites as single points on r²SCAN's structures, at 350 and 350 eV. The structures were scaled by 0.996 for PBEsol, which brings the pure host to that functional's own volume. HSE06 began from r²SCAN's spin, at the one k-point (¼, ¼, ¼) and with a coarser grid for the orbitals, and its energies add r²SCAN's change from those to its own mesh and grid. There is no spin–orbit coupling, and no vibration or temperature. Neighbours are listed out to 3.47 Å, or to 1.22 times the nearest one's distance if that is more. The clean fault's and the perfect crystal's values are from smaller cells, with their own meshes and cutoffs. VASP's warning BRMIX is harmless where it comes from starting a charged cell with neutral atoms' densities.", "known_errors": "No segregation energy has been checked against a measurement. Wider or longer cells moved ten guests' energies by 0.003 eV (3%) on average, and at most by 0.019. A search with about three times the starts, and harder shakes, changed one of 32 cases drawn at random by over 0.01 eV: an interstitial H, by 0.08. None of those guests had a lone pair. Any checks and tests that are quoted were made in another program, our DFT code, on like cells. On 33 cases in semiconductors, the two programs' segregation energies differed on average by 0.005 eV (2%) in r²SCAN and 0.004 (2%) in HSE06, and at most by 0.04 of 1.5 eV.", "segregation_energy_on_the_site_nearest_the_fault's_middle_eV": {"r2SCAN": 0.012, "HSE06": 0.007, "PBEsol": 0.016}, "agreement": "A method is within 0.01 of zero, so the sign is unsure. They span 0.009, or 77% of their mean size.", "lowest_site_near_the_fault": {"height_ang": -3.33, "segregation_energy_eV": {"r2SCAN": -0.001, "HSE06": -0.006, "PBEsol": 0.001}}, "sites": [{"height_ang": 0.48, "segregation_energy_eV": {"r2SCAN": 0.012, "HSE06": 0.007, "PBEsol": 0.016}, "r2SCAN": {"without_the_guest": {"stacking": "hexagonal", "neighbours_ang": "3 Sb at 2.844, 1 Sb at 2.854"}, "neighbours_ang": "3 Sb at 2.814, 1 Sb at 2.821", "move_off_the_site_ang": 0.01, "bader_charge_e": 0.3, "gap_on_a_mesh_that_misses_the_band_edges_eV": 1.19}}, {"height_ang": -3.33, "segregation_energy_eV": {"r2SCAN": -0.001, "HSE06": -0.006, "PBEsol": 0.001}, "r2SCAN": {"without_the_guest": {"stacking": "hexagonal", "neighbours_ang": "3 Sb at 2.843, 1 Sb at 2.855"}, "neighbours_ang": "3 Sb at 2.811, 1 Sb at 2.820", "move_off_the_site_ang": 0.01, "bader_charge_e": 0.3, "gap_on_a_mesh_that_misses_the_band_edges_eV": 1.2}}, {"height_ang": 4.28, "segregation_energy_eV": {"r2SCAN": 0.008}, "r2SCAN": {"without_the_guest": {"stacking": "cubic", "neighbours_ang": "4 Sb at 2.843"}, "neighbours_ang": "4 Sb at 2.811", "move_off_the_site_ang": 0.01, "bader_charge_e": 0.3, "gap_on_a_mesh_that_misses_the_band_edges_eV": 1.2}}, {"height_ang": -7.12, "segregation_energy_eV": {"r2SCAN": -0.003}, "r2SCAN": {"without_the_guest": {"stacking": "cubic", "neighbours_ang": "4 Sb at 2.842"}, "neighbours_ang": "3 Sb at 2.806, 1 Sb at 2.811", "move_off_the_site_ang": 0.01, "bader_charge_e": 0.3, "gap_on_a_mesh_that_misses_the_band_edges_eV": 1.21}}, {"height_ang": 8.07, "role": "the reference", "stands_at_eV": 0.004, "r2SCAN": {"without_the_guest": {"stacking": "cubic", "neighbours_ang": "4 Sb at 2.842"}, "neighbours_ang": "4 Sb at 2.808", "move_off_the_site_ang": 0.01, "bader_charge_e": 0.3, "gap_on_a_mesh_that_misses_the_band_edges_eV": 1.21}}], "clean_fault_r2SCAN": {"energy_mJ_per_m2": 34.8, "expansion_along_the_normal_ang": 0.02, "volume_for_each_site_ang3": 35.42}, "perfect_crystal_r2SCAN": {"space_group": "F-43m (216)", "unstrained_cell_to_which_the_indices_refer": {"a_ang": 6.566, "b_ang": 6.566, "c_ang": 6.566, "alpha": 90.0, "beta": 90.0, "gamma": 90.0}, "bulk_modulus_at_fixed_shape_and_sites_GPa": 43, "unstrained_gap_on_its_own_denser_mesh_eV": 0.0}, "structures_r2SCAN": {"about": "The atoms are those nearest the guest, in Å from it, with z along the fault's normal.", "cell_ang": [[13.928, -8.041, 0.0], [0.0, 16.083, 0.0], [0.0, 0.0, 18.974]], "at_a_height_of_0.48_ang": ["Cd 0.000 0.000 0.000", "Sb 2.292 -1.324 -0.952", "Sb -2.297 -1.322 -0.949", "Sb -0.005 2.650 -0.950", "Sb -0.005 0.002 2.821", "In 4.622 -0.033 -0.032", "In 2.337 -3.989 -0.031", "In 2.278 4.025 -0.032", "In 2.286 -1.320 3.800", "In -2.348 -3.987 -0.032", "In -2.289 4.024 -0.031", "In -2.295 -1.320 3.800", "In -0.004 2.647 3.800", "In -4.630 -0.033 -0.032", "In 2.327 -1.345 -3.782", "In -2.336 -1.344 -3.779", "In -0.005 2.695 -3.780", "Sb -0.005 0.002 -4.737"], "at_the_reference": ["Cd 0.000 0.000 0.000", "Sb 2.289 1.328 -0.934", "Sb -0.005 -2.646 -0.935", "Sb -0.005 0.005 2.808", "Sb -2.294 1.326 -0.933", "In 2.284 -1.317 3.787", "In 2.283 -4.015 -0.024", "In -2.294 -1.316 3.786", "In 4.620 0.034 -0.024", "In -0.005 2.648 3.787", "In -0.005 -2.695 -3.755", "In 2.334 1.356 -3.754", "In -2.293 -4.016 -0.024", "In 2.333 3.995 -0.024", "In -2.343 1.355 -3.752", "In -4.628 0.034 -0.024", "In -2.342 3.993 -0.024"]}, "run_times": ["r²SCAN relaxation of the perfect crystal, in VASP (2 atoms): 174 s on 16 vCPUs (AMD EPYC).", "r²SCAN relaxation of a fault, with single points of it and of the perfect crystal, in VASP, 2 runs (10 to 28 atoms): 151 to 492 s each on 32 vCPUs (Intel Xeon).", "a search of a guest's sites and forms on the learned potential PET-MAD (120 atoms): 80 s on 16 vCPUs (AMD EPYC).", "r²SCAN runs of the wide cell without a guest, in VASP, 2 runs (120 atoms): 326 to 1,441 s each on 32 vCPUs (AMD EPYC).", "r²SCAN relaxation and single point of a guest at one site, in VASP, 5 runs (120 atoms): 773 to 1,265 s each on 32 vCPUs (AMD EPYC, Intel Xeon).", "HSE06 single points on r²SCAN's structures, in VASP, 3 runs (120 atoms): 1,096 to 1,243 s each on 32 vCPUs (AMD EPYC, Intel Xeon).", "PBEsol search for the perfect crystal's volume, in VASP (2 atoms): 21 s on 16 vCPUs (Intel Xeon).", "PBEsol single points on r²SCAN's structures, in VASP, 3 runs (120 atoms): 141 to 175 s each on 32 vCPUs (AMD EPYC, Intel Xeon)."]}